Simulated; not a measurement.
{"formula": "Sb7O5F11", "space_group": "C2", "property": "band gap", "method": {"name": "HSE06, without phonons or spin–orbit coupling, but for the values that name the coupling", "program": "dft", "known_error": "In our tests on crystals other than halides to which it gave 4 to 6 eV, HSE06 missed 14 measured band gaps by 0.4 eV on average, nearly always too narrow, and 28 edges of absorption by as much, either way."}, "notes": ["The change that spin–orbit coupling makes to the gap is from HSE06 made self-consistent with it.", "Coordinates of k are in the reciprocal axes of the conventional cell."], "caution": "The crystal's structure or ground state is in some doubt; see the notes after the results.", "values": {"band_gap_eV": 5.06, "gap_type": "direct", "valence_top_at": "zone-boundary point k = (1, 0, −0.5)", "conduction_bottom_at": "zone-boundary point k = (1, 0, −0.5)", "least_direct_gap_eV": 5.06, "band_gap_with_spin_orbit_eV": 5.02, "least_direct_gap_with_spin_orbit_eV": 5.02}, "structure": {"cell": {"a": 14.821, "b": 5.618, "c": 9.091, "beta": 103.9}, "sites": [["Sb", "2a", 0, 0, 0], ["Sb", "4c", 0.0687, 0.3197, 0.7304], ["Sb", "4c", 0.1062, 0.8945, 0.4253], ["Sb", "4c", 0.2072, 0.3289, 0.1603], ["O", "2b", 0, 0.0256, 0.5], ["O", "4c", 0.0376, 0.1176, 0.2405], ["O", "4c", 0.0996, 0.2308, 0.9764], ["F", "2b", 0, 0.491, 0.5], ["F", "4c", -0.0031, 0.5924, 0.2108], ["F", "4c", 0.1533, 0.8226, 0.676], ["F", "4c", 0.1774, 0.1854, 0.4912], ["F", "4c", 0.2116, 0.7259, 0.9669], ["F", "4c", 0.2096, -0.0027, 0.2244]], "relaxed_in": "r²SCAN", "starting_structure": "a guess, made by putting other elements into another crystal's structure, and relaxing or resizing it with learned potentials"}, "ground_state": {"method": "r²SCAN", "program": "dft", "energy_above_hull_meV_per_atom": 24, "band_gap_eV": 4.31, "band_gap_with_spin_orbit_eV": 4.27, "magnetic_order": "none"}, "notes_on_the_results": {"notes": ["The remaining notes are on the crystal's structure and ground state.", "The crystal's relaxation moved far from the starting structure."]}, "run_times": {"this_property": ["HSE06 single point with band energies, 2 runs (23 atoms): 26 s (15 k-points, bands at 2 k-points) and 33 s (16 k-points, bands at 4 k-points) on 16 vCPUs (AMD EPYC).", "HSE06+SOC single point with band energies (23 atoms, 15 k-points, bands at 2 k-points): 1.7 min on 32 vCPUs (AMD EPYC).", "Together these used 71 vCPU-minutes."]}}